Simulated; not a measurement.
{"formula": "LiCrP2S6", "space_group": "C2/c", "property": "orbital make-up of the electronic states", "method": {"name": "r²SCAN+rVV10, with Löwdin's projections of the states", "program": "our DFT code", "known_error": "In our tests on 61 crystals, our DFT code and VASP agreed within 0.05 eV on a centre and 1 point on a share nine times in ten, but another choice of orbitals often changes a share by 10 to 60% of itself, and typically moves a centre by 0.1 eV, or by 0.3 for an early metal's d and 0.7 for a metal's p."}, "notes": ["Our DFT code projects the states on free atoms' orbitals, made orthogonal by Löwdin's method, and our own script averages over energy, so counts and shares are approximate.", "A shell's centre is the mean energy of the middle 80% of its filled states, over all its element's atoms, and its marks are the means around their 10% and 90% points. Its count includes its share of the bonds, so a formally empty shell has one too.", "Energies are from the valence-band top, and states are counted down to −17 eV. A shell may have gaps between its marks, so its centre is a mean and needn't be a level. Weight in a distant band can pull a mark far out, and the centre too.", "The shares of the highest filled and the lowest empty state are means over any states that are degenerate with them. Those within 0.3 eV can differ, since a flatter band nearby can outweigh that state.", "The rest of the states lies in shells that aren't named, such as most elements' outer s, or in no orbital, as between the atoms. Most metals' empty p shells aren't projected on, so their neighbours' counts and shares take in part of that weight.", "The remaining notes are on the crystal's structure and ground state.", "Without a U, the gap in r²SCAN+rVV10 of a compound with moments on an open d shell can be several times too narrow.", "r²SCAN+rVV10 can choose the wrong magnetic order, or give one to a crystal that really has none."], "structure": {"cell": {"a": 6.778, "b": 10.339, "c": 11.69, "beta": 94.69}, "sites": [["Li", "4e", 0, 0.1508, 0.25], ["Cr", "4e", 0, 0.5126, 0.25], ["P", "8f", 0.1492, 0.1638, 0.7188], ["S", "8f", 0.149, 0.3309, 0.6274], ["S", "8f", 0.1559, 0.3453, 0.1396], ["S", "8f", 0.1947, 0.0043, 0.6241]], "relaxed_in": "r²SCAN+rVV10", "starting_structure": "a guess, made by putting other elements into another crystal's structure, and relaxing or resizing it with learned potentials"}, "values": {"filled_shells": {"Cr 3d": {"electrons_per_atom": 4.7, "centre_eV": -1.68, "lower_mark_eV": -4.7, "upper_mark_eV": -0.3}, "P 3p": {"electrons_per_atom": 2.9, "centre_eV": null, "lower_mark_eV": null, "upper_mark_eV": -2.8}, "S 3p": {"electrons_per_atom": 4.6, "centre_eV": -2.37, "lower_mark_eV": -5.7, "upper_mark_eV": -0.5}}, "shares_within_0.3_eV_of_the_valence_band_top_percent": {"S 3p": 71, "Cr 3d": 23, "P 3p": 2, "the rest": 4}, "shares_within_0.3_eV_of_the_conduction_band_bottom_percent": {"Cr 3d": 51, "S 3p": 36, "P 3p": 4, "the rest": 9}, "shares_of_the_highest_filled_state_percent": {"S 3p": 70, "Cr 3d": 23, "P 3p": 3, "the rest": 5}, "shares_of_the_lowest_empty_state_percent": {"Cr 3d": 52, "S 3p": 35, "P 3p": 4, "the rest": 10}}, "ground_state": {"method": "r²SCAN+rVV10", "program": "our DFT code", "energy_above_hull_meV_per_atom": 0, "magnetic_order": "antiferromagnetic"}, "notes_on_the_results": {"notes": ["Part of P 3p lies far down, among the s bands, which pull its lower mark down to −13.0 eV, and can pull its centre too, which comes out at −7.17 eV, so neither is given as a value."]}, "run_times": {"this_property": ["Our DFT code, r²SCAN+rVV10 single point with density of states (40 atoms, 36 k-points, 225-point k-mesh for the density of states, spin-polarised): 14 min on 16 vCPUs (Intel Xeon)."]}}